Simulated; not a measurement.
{"film": "amorphous In–Ga–Zn oxide (In:Ga:Zn = 3:1:2)", "defect": "an oxygen vacancy", "series": "Oxygen vacancies in amorphous In–Ga–Zn oxide (In:Ga:Zn = 3:1:2), from site to site", "method": "Plane-wave PAW DFT in our DFT code, at the one k-point (¼, ¼, ¼) and at the film's own fixed lattice. r²SCAN found the structures, with the middle of a smooth cutoff at 330 eV in the searches and then at 540 eV. HSE06, DD-PBE0 and HISS are single points at those structures, at 510 eV. DD-PBE0 has 1/ε∞ = 0.26 of exact exchange, by the film's calculated ε∞, and HISS is a double range-separated hybrid. An even number of electrons was relaxed without spin, and then tested for a lower magnetic state in r²SCAN, but in the hybrids only at saddles with a narrow gap. \"HSE06, relaxed\" is no single point, but has each structure converged again in HSE06. At each charge DFT relaxed starting structures about the site, and for a full shell that stayed there a learned potential proposed more. The lowest form at the site was taken, which needn't be the lowest in the cell. Where hops were searched, it then settled, step by step, into any lower minimum that it reaches with its electrons kept, either over less than 0.2 eV or, if that minimum is no hop away, by a way no higher than its lowest hop. Values are for the settled form unless they say otherwise. A vacancy lies at that O site of the perfect film which is left over when all O are matched to those by the least movement, so it can move while trapped electrons stay on some of the same metals. An ionised one often settles at another site, and its main level then includes that move. Annealing, which wasn't done, would let an ionised one find lower sites and the glass close up further about it, and so raise its levels. A hop moves an O or H by over 1.5 Å to another site, or changes what an H is bonded to. It keeps any trapped electrons at every minimum and saddle on its way, and in r²SCAN has a barrier back of at least 0.15 eV. Its barrier is r²SCAN's highest saddle over the start, with no zero-point energy or correction for images. Where it has several, those within 0.1 eV of that one were tested too, and some lower ones, as where its prefactor is large. Its rate adds the waiting time over any of them that lengthens the wait by a quarter or more in some method. An untested one may still be the slowest. A rate is along that one way, and counts no time in any minimum but the start. A hop's end may fall further. A single hop may be undone, so these aren't the activation energies of diffusion. Climbing-image nudged elastic bands (NEBs) ran towards the likeliest neighbouring minima. A saddle was sought at each hump, and any that converged was relaxed down both sides, until saddles, or NEBs with no hump, joined the two ends, or a few rounds had run. The lowest hops found are given, with each sort of end in turn. Rates are from harmonic transition-state theory with quantum modes and no thermal expansion, times Skodje and Truhlar's tunnelling factor for a parabolic barrier. A prefactor is one saddle's rate divided by exp(−barrier/kT), so it includes the zero-point energy, which the barrier leaves out. Every method's rate has r²SCAN's prefactor, in which any other mode within 15 cm⁻¹ of zero counts as 15. The modes are the whole cell's, at the lower cutoff. Structures and charges are r²SCAN's. In, Ga and Zn count as bonded to O within 2.65, 2.35 and 2.5 Å, and to H within 2.45, 2.2 and 2.25. A bond to O is broken or made if it passes that by 0.15 Å on both sides. Coordinates are in Å from the O, the vacant site, the H or the middle of two H.", "film's_making": "The film is modelled by 7 cubic, periodic and stoichiometric cells of 168 atoms, with no surface and no hydrogen of their own. A learned potential cooled each from a melt, at 10 K/ps from 1,900 to 700 K, at no pressure. 1 more of this film's cells was dropped for beginning to crystallise. r²SCAN relaxed the cells to zero pressure, though a cube keeps a shear stress of about 1 GPa, and aged them: it put a vacancy (neutral, and +2) or a proton at each O, or a hydride beside each metal atom, relaxed, undid that and relaxed again, and kept any form that was over 0.04 eV lower with no O–O or metal–metal bond. A wider search can still find lower ones. A sputtered or ALD film isn't made so, and its structure may differ.", "known_errors": "At 34 sites r²SCAN's search was repeated with twice the effort and another seed. Of their 50 lowest barriers, 37 stayed within 0.05 eV. The rest moved by a median of 24%, and three several-fold, mostly as the defect began in another form. At the full cutoff and with opposite finite differences, 12 hops' r²SCAN prefactors moved by 0.08 of a decade (root mean square; 20%), but the harmonic approximation itself wasn't tested. Converged again in cells eight times as large, in r²SCAN at the lower cutoff, 61 barriers moved by 0.10 eV (root mean square; 12% of their mean), and most where the defect rearranges the film widely. Nine more had saddles whose filled level lay over r²SCAN's conduction edge or within 0.3 eV of it, and at least four of those ionised. Even with their electrons kept at the defect, the nine fell by 25% on average (17% in HSE06 at those structures), and two by over 75%. At the same structures, 31 r²SCAN barriers differed in VASP by 0.05 eV (root mean square; 6%). Against the RPA at the same structures, 36 barriers of defects with H were on average 12% lower in r²SCAN, and 7 to 8% in HSE06 and DD-PBE0, while HISS's scattered by 12%. For 24 of bare vacancies, the root mean square difference was 5% in HSE06 and DD-PBE0, 10% in r²SCAN and 14% in HISS. ", "lab_check": "We found no measured barrier or rate that is known to be this defect's, so these values are unchecked. Models of films' anneals and transistors' drift that were built on like calculations have missed their tests against measurements.", "cell": {"atoms": "In36 Ga12 Zn24 O96", "side_Å": 12.89, "film's_density_g/cm³": 6.19}, "site": "cell 7, site 147 (In3Ga), an O that was chosen at random, apart from its cell's others", "charges": [{"charge": "+2", "start": {"vacant_O_site_in_the_perfect_film,_which_isn't_the_chosen_one": {"its_metals_(and_how_many_O_each_has)": "Ga at 1.85 Å (5 O), Zn at 1.91 Å (4 O), In at 2.16 Å (6 O)", "Bader_charge_e": -1.3, "electron's_potential_energy_over_the_mean_at_O_eV": 0.27}}, "search": "19 relaxations at neighbouring places, 37 NEBs and 39 saddles", "hops": [{"hop": "the vacancy moves", "saddles_on_the_way": 1, "film's_change": {"furthest_move": "O by 1.91 Å", "move_over_0.5_Å": "4 O and 3 In", "bonds_broken": "3 In–O", "bonds_made": "3 In–O and 1 Zn–O"}, "saddle": {"its_unstable_mode_moves_most": "O", "moving_O's_metals": "Ga at 1.77 Å (4 O), Zn at 1.90 Å (4 O)", "atoms_within_3.5_Å_of_the_moving_O_xyz": "O 0.00 0.00 0.00; Ga -1.73 -0.35 -0.11; Zn 1.14 -0.80 1.29; O 2.45 -0.05 -1.58; O -2.54 -0.28 1.59; O -2.50 0.48 -1.62; In 0.65 3.06 0.10; O 2.43 0.65 1.98; O -2.40 -2.12 -0.28; O 0.38 -1.15 3.01; Zn -1.68 2.28 -1.58; O 0.15 2.62 -2.00; O 2.62 -1.95 0.52; O -1.40 3.01 0.58; O 0.11 -0.29 -3.38", "imaginary_wavenumber_cm⁻¹": 67}, "end": {"metals_about_the_emptied_site": "InGa2Zn"}, "end_over_the_start_eV": {"r²SCAN": -0.56, "HSE06": -0.6, "DD-PBE0": -0.6, "HISS": -0.61}, "barrier_eV": {"r²SCAN": 0.26, "HSE06": 0.29, "DD-PBE0": 0.29, "HISS": 0.35}, "barrier's_range_across_methods": {"eV": 0.1, "percent_of_their_mean": 33}, "repeats": [{"method": "Exact exchange with RPA correlation in our DFT code, on r²SCAN's orbitals, with a screening cutoff of 200 eV and at the same k-point and structures. The program warns of so coarse a mesh, but in one InGaZnO₄ cell a 2×2×2 one moved a level and two barriers by under 0.01 eV (about 1% of a barrier).", "barrier_eV": 0.25}], "zero-point_change_eV": -0.01, "rates": {"100 °C": {"prefactor_THz": 9.9, "log10_of_the_rate_per_second": {"r²SCAN": 9.5, "HSE06": 9.1, "DD-PBE0": 9.0, "HISS": 8.2}, "range_in_decades": 1.3}, "250 °C": {"prefactor_THz": 9.7, "log10_of_the_rate_per_second": {"r²SCAN": 10.5, "HSE06": 10.2, "DD-PBE0": 10.2, "HISS": 9.6}, "range_in_decades": 0.9}, "400 °C": {"prefactor_THz": 9.6, "log10_of_the_rate_per_second": {"r²SCAN": 11.1, "HSE06": 10.8, "DD-PBE0": 10.8, "HISS": 10.3}, "range_in_decades": 0.7}}}, {"hop": "the vacancy moves", "saddles_on_the_way": 1, "at_the_highest": "a rearrangement on the way", "film's_change": {"furthest_move": "O by 2.58 Å", "move_over_0.5_Å": "7 O, 1 Ga and 1 Zn", "bonds_broken": "4 In–O, 1 Ga–O and 3 Zn–O", "bonds_made": "2 In–O, 2 Ga–O and 4 Zn–O"}, "saddle": {"its_unstable_mode_moves_most": "O", "moving_O's_metals": "Zn at 1.91 Å (4 O), In at 2.17 Å (6 O), In at 2.55 Å (6 O), In at 2.59 Å (6 O)", "atoms_within_3.5_Å_of_the_moving_O_xyz": "O 0.00 0.00 0.00; Zn 1.21 1.17 -0.91; In -1.54 0.95 1.19; In -0.63 -1.52 -1.95; In 1.10 -0.65 2.25; O -0.98 -0.99 2.35; O -2.07 -0.08 -2.31; O 1.22 -2.53 1.31; O -2.39 1.94 -0.57; O 0.14 2.42 -2.01; O -1.88 -2.50 -0.55; Ga -1.53 1.73 -2.21; O 2.78 -0.03 -1.63; O -0.49 2.98 1.14; O 3.05 -0.21 1.56; In -0.79 -3.09 1.31", "imaginary_wavenumber_cm⁻¹": 121}, "end": {"metals_about_the_emptied_site": "In2Zn"}, "end_over_the_start_eV": {"r²SCAN": -0.03, "HSE06": -0.05, "DD-PBE0": -0.05, "HISS": 0.02}, "barrier_eV": {"r²SCAN": 0.55, "HSE06": 0.71, "DD-PBE0": 0.73, "HISS": 0.93}, "barrier's_range_across_methods": {"eV": 0.38, "percent_of_their_mean": 52}, "zero-point_change_eV": -0.06, "rates": {"100 °C": {"prefactor_THz": 26.0, "log10_of_the_rate_per_second": {"r²SCAN": 6.0, "HSE06": 3.8, "DD-PBE0": 3.6, "HISS": 0.9}, "range_in_decades": 5.1}, "250 °C": {"prefactor_THz": 20.0, "log10_of_the_rate_per_second": {"r²SCAN": 8.0, "HSE06": 6.4, "DD-PBE0": 6.3, "HISS": 4.4}, "range_in_decades": 3.6}, "400 °C": {"prefactor_THz": 18.0, "log10_of_the_rate_per_second": {"r²SCAN": 9.1, "HSE06": 7.9, "DD-PBE0": 7.8, "HISS": 6.3}, "range_in_decades": 2.8}}, "notes": ["At the end, relaxing in HSE06 led to another structure, with a move of 0.5 Å, so that has no value."]}, {"hop": "the vacancy moves", "saddles_on_the_way": 1, "film's_change": {"furthest_move": "O by 1.79 Å", "move_over_0.5_Å": "2 O", "bonds_broken": "1 In–O and 2 Zn–O", "bonds_made": "1 Ga–O and 2 Zn–O"}, "saddle": {"its_unstable_mode_moves_most": "O", "moving_O's_metals": "Ga at 1.81 Å (4 O), In at 2.00 Å (5 O)", "atoms_within_3.5_Å_of_the_moving_O_xyz": "O 0.00 0.00 0.00; Ga -0.50 1.73 -0.19; In -0.01 -1.95 -0.42; O -1.60 1.53 1.33; Zn 2.08 1.15 1.10; O 1.01 2.67 0.22; In -2.44 -0.77 1.31; O -1.03 -2.40 1.37; O 1.64 -1.42 -2.00; O -1.42 2.36 -1.72; O 1.38 0.90 2.90; O -1.43 -0.33 -3.18", "imaginary_wavenumber_cm⁻¹": 135}, "end": {"metals_about_the_emptied_site": "In2GaZn"}, "end_over_the_start_eV": {"r²SCAN": 0.2, "HSE06": 0.16, "DD-PBE0": 0.17, "HISS": 0.21}, "barrier_eV": {"r²SCAN": 0.62, "HSE06": 0.6, "DD-PBE0": 0.6, "HISS": 0.63}, "barrier's_range_across_methods": {"eV": 0.03, "percent_of_their_mean": 5}, "zero-point_change_eV": -0.01, "rates": {"100 °C": {"prefactor_THz": 13.0, "log10_of_the_rate_per_second": {"r²SCAN": 4.8, "HSE06": 5.0, "DD-PBE0": 5.0, "HISS": 4.6}, "range_in_decades": 0.4}, "250 °C": {"prefactor_THz": 13.0, "log10_of_the_rate_per_second": {"r²SCAN": 7.2, "HSE06": 7.3, "DD-PBE0": 7.3, "HISS": 7.1}, "range_in_decades": 0.3}, "400 °C": {"prefactor_THz": 13.0, "log10_of_the_rate_per_second": {"r²SCAN": 8.5, "HSE06": 8.6, "DD-PBE0": 8.6, "HISS": 8.4}, "range_in_decades": 0.2}}}], "notes": ["At the start, relaxing in HSE06 led to another structure, with a move of 0.6 Å, so that has no value."]}, {"charge": "0", "start": {"vacant_O_site_in_the_perfect_film": {"its_metals_(and_how_many_O_each_has)": "Ga at 1.95 Å (4 O), In at 2.08 Å (5 O), In at 2.19 Å (5 O), In at 2.27 Å (6 O)", "Bader_charge_e": -1.28, "electron's_potential_energy_over_the_mean_at_O_eV": -0.75}, "trapped_electrons": {"of_the_highest_filled_level": "In with 4 O has 18% (and gains 0.59 e), In with 4 O has 13% (and gains 0.43 e)", "closest_of_those_metals": "In–In at 2.78 Å, against 3.27 in the perfect film"}}, "search": "13 relaxations at neighbouring places, 11 NEBs and 15 saddles", "ionising": "It can give electrons to the conduction band. In r²SCAN the lowest such way found has its top 0.79 eV over the start. That is only an upper bound, and has no rate, since the band lies well over its true edge at this k-point. That way is lower than any hop that was found at this charge, so in r²SCAN it would probably ionise first.", "hops": [{"hop": "the vacancy moves", "saddles_on_the_way": 1, "film's_change": {"furthest_move": "O by 2.70 Å", "move_over_0.5_Å": "1 O, 1 Ga and 1 In", "bonds_broken": "2 In–O and 1 Ga–O", "bonds_made": "1 In–O and 1 Ga–O"}, "saddle": {"its_unstable_mode_moves_most": "O", "moving_O's_metals": "Ga at 1.96 Å (4 O), In at 2.06 Å (5 O), In at 2.07 Å (4 O)", "atoms_within_3.5_Å_of_the_moving_O_xyz": "O 0.00 0.00 0.00; Ga -0.83 -0.72 -1.62; In -1.70 0.75 0.89; In 1.79 0.87 0.56; O -2.29 -0.79 -0.50; O 0.32 -2.02 -2.10; O 2.85 -0.70 -0.40; O -0.73 2.68 1.34; In 0.89 2.70 -1.26; Zn 2.04 -1.11 -2.17; O 1.64 0.77 -2.71; O 2.61 -0.26 2.27", "imaginary_wavenumber_cm⁻¹": 89}, "end": {"trapped_electrons": {"of_the_highest_filled_level": "In with 4 O has 25% (and gains 0.79 e), In with 5 O has 6% (and gains 0.18 e), In with 5 O has 5% (and gains 0.15 e)", "closest_of_those_metals": "In–In at 2.92 Å, against 3.11 in the perfect film"}, "metals_about_the_emptied_site": "In4"}, "end_over_the_start_eV": {"r²SCAN": 0.39, "HSE06": 0.45, "DD-PBE0": 0.47, "HISS": 0.64, "HSE06, relaxed": 0.45}, "barrier_eV": {"r²SCAN": 1.59, "HSE06": 1.59, "DD-PBE0": 1.61, "HISS": 1.73, "HSE06, relaxed": 1.59}, "barrier's_range_across_methods": {"eV": 0.14, "percent_of_their_mean": 8}, "repeats": [{"method": "Exact exchange with RPA correlation in our DFT code, on r²SCAN's orbitals, with a screening cutoff of 200 eV and at the same k-point and structures. The program warns of so coarse a mesh, but in one InGaZnO₄ cell a 2×2×2 one moved a level and two barriers by under 0.01 eV (about 1% of a barrier).", "barrier_eV": 1.64}], "zero-point_change_eV": -0.01, "rates": {"100 °C": {"prefactor_THz": 39.0, "log10_of_the_rate_per_second": {"HSE06": -7.9, "DD-PBE0": -8.2, "HISS": -9.7, "HSE06, relaxed": -7.9}, "range_in_decades": 1.8}, "250 °C": {"prefactor_THz": 41.0, "log10_of_the_rate_per_second": {"HSE06": -1.7, "DD-PBE0": -1.9, "HISS": -3.0, "HSE06, relaxed": -1.7}, "range_in_decades": 1.3}, "400 °C": {"prefactor_THz": 41.0, "log10_of_the_rate_per_second": {"HSE06": 1.7, "DD-PBE0": 1.5, "HISS": 0.7, "HSE06, relaxed": 1.7}, "range_in_decades": 1.0}}, "notes": ["At the saddle, in r²SCAN, the highest filled level lies over the conduction edge or within 0.3 eV of it, so in a larger cell the band may take its electrons."]}]}], "note_on_the_runs": "A run of rough relaxations has up to four, with the time of all and the steps of the longest.", "run_times": ["rough r²SCAN relaxations of a search, in our DFT code, 10 runs (167 atoms): 83 to 526 s each on 8 vCPUs (AMD EPYC, Intel Xeon).", "rough r²SCAN bands, with their saddles and descents, in our DFT code, 48 runs (167 atoms): 107 to 1,560 s each on 8 vCPUs (AMD EPYC, Intel Xeon).", "r²SCAN saddle search and single point, in our DFT code, 5 runs (167 atoms): 197 to 263 s each on 8 vCPUs (AMD EPYC, Intel Xeon).", "single points in HSE06, DD-PBE0, HISS, with the search for lower states, in our DFT code, 7 runs (167 atoms): 38 to 91 s each on one H200.", "HSE06 saddle search and single point, in our DFT code, 3 runs (167 atoms): 26 to 36 s each on one H200.", "r²SCAN relaxation and single point, in our DFT code, 4 runs (167 atoms): 175 to 259 s each on 8 vCPUs (AMD EPYC).", "single points in HSE06, DD-PBE0, HISS, with the search for lower states, in our DFT code (167 atoms): 55 s on one H100.", "HSE06 relaxation and single point, in our DFT code, 4 runs (167 atoms): 29 to 31 s each on one H200.", "the whole cell's rough r²SCAN force constants, by finite differences, in our DFT code, 6 runs (167 atoms): 167 to 192 s each on one H200.", "single point with r²SCAN, then the RPA, in our DFT code, 4 runs (167 atoms): 85 to 89 s each on one H200.", "HSE06 saddle search and single point, in our DFT code (167 atoms): 41 s on one H100."]}